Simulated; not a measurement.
{"formula": "Sc5BTe4", "space_group": "I4/m", "property": "plasma frequency and Fermi velocity", "method": {"name": "r²SCAN", "program": "The DFT code and BoltzTraP2 26.3.1", "known_error": "In our tests on 28 metals, its plasma frequencies missed the measured ones by 13% in the median and were mostly too high, most of all in the magnets Fe and FeSn, at 1.7 and 2.6 times the measured."}, "notes": ["BoltzTraP2 interpolated the bands from 162 irreducible k-points. The sums over the Fermi surface are at 300 K, without spin–orbit coupling. The plasma frequency is Drude's, unscreened. All electrons are taken to have one mean free path λ, which isn't calculated. Correlations that make electrons heavier are left out.", "These are the figures of the magnetic order that is given, and can change much with that order."], "caution": "The crystal's structure or ground state is in some doubt; see the notes after the results.", "values": {"plasma_frequency_eV": 2.12, "rms_fermi_velocity_1e5_m_per_s": 3.63, "resistivity_times_mean_free_path_1e-16_ohm_m2": 44.0, "lowest_plasma_frequency_eV": 1.31, "highest_plasma_frequency_eV": 3.18, "resistivity_times_mean_free_path_along_best_axis_1e-16_ohm_m2": 21.8, "resistivity_times_mean_free_path_along_worst_axis_1e-16_ohm_m2": 89.2}, "structure": {"cell": {"a": 9.15, "c": 5.693}, "sites": [["Sc", "2a", 0, 0, 0], ["Sc", "8h", 0.2574, 0.4144, 0], ["B", "2b", 0, 0, 0.5], ["Te", "8h", 0.0917, 0.6939, 0]], "relaxed_in": "r²SCAN", "starting_structure": "a guess, made by putting other elements into a known structure and scaling its cell"}, "ground_state": {"method": "r²SCAN", "program": "dft", "energy_above_hull_meV_per_atom": 54, "magnetic_order": "antiferromagnetic"}, "notes_on_the_results": {"notes": ["The plasma frequency is 1.31 eV in the ab plane and 3.18 along c, with a root mean square of 2.12. On their own k-mesh, these sums have 0.31 states per eV and atom at the Fermi level.", "The resistivity times λ is 89.2 × 10⁻¹⁶ Ω m² in the ab plane and 21.8 along c, with a harmonic mean of 44.0.", "The remaining notes are on the crystal's structure and ground state.", "Only some starts reach its moments, and DFT often gives such a metal moments that the real one lacks, so this one's may not be real."]}, "run_times": {"this_property": ["r²SCAN single point with band energies, 5 runs (20 atoms, 180 k-points, spin-polarised): from 32 s (bands at 28 k-points) to 1.9 min (bands at 320 k-points) on 16 vCPUs (AMD EPYC), summing to 6.3 min.", "BoltzTraP2, band interpolation and Boltzmann transport, 3 runs (20 atoms, 14 bands): from 4 s (28 irreducible k-points) to 4 s (162 irreducible k-points) on 4 vCPUs (AMD EPYC), summing to 12 s.", "Together these used 1.7 vCPU-hours."]}}